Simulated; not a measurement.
{"material": "R-3 NaBiO₃(0001) on F-43m AlAs(110)", "family": "junctions of semiconductors and insulators", "design": {"substrate": "AlAs", "film": "NaBiO3", "fit": 1}, "method": "One abrupt interface between two stoichiometric slabs in vacuum, at 0 K, with the film strained to the substrate. Indices are on the axes of each space group's standard setting. Each crystal was relaxed beforehand in r²SCAN+rVV10 in VASP. The learned potential PET-MAD ranked its faces and endings, and with D3 chose the arrangement, and but for magnetic metals and some other magnets set the film's thinning and inner displacements and each slab's far face, which DFT holds as they are. r²SCAN+rVV10 in our DFT code (PAW, 480 eV, dipole correction) relaxed up to 6 Å on each side of the interface, and the same atoms of each slab alone, for up to three pairs of endings. The values are those of the pair with the highest work of separation less the cost of its two cuts, which is the potential's less what the bare slabs gain in DFT. Band edges are those of the unstrained bulk crystals in HSE06, plus any spin–orbit shift from r²SCAN in VASP, lined up by the atoms' potentials in each slab's middle, and followed to the interface along any field there.", "check_against_measurements": {"summary": "The valence offsets were compared with published measurements on 103 pairs, whatever face was measured, and the conduction offsets on 40, many of them derived from measured gaps. They were 0.91 and 0.93 eV off (root mean square). Half of the valence offsets were within 0.38 eV, but 19 missed by over 1 eV, and the worst by 3.9 eV. Sorted afterwards, those with a face that is said to be made neutral by a partly filled plane, or with a warning of a field, did no better than predicting no change, and those with a gap of over 6 eV were about 1.2 eV off. The work and the dipole are unchecked. About a fifth of the library was added after this comparison: most of its magnets, ordered alloys and semimetals, every crystal of over 24 atoms, and those with Pr, Nd or a noble gas.", "properties": {"valence offset": {"bar": "missed, with a mean error in a change of 0.92 eV, against a bar of 0.35 and 1.76 for predicting no change", "least_change_taken_as_resolved": "0.95 eV"}, "conduction offset": {"bar": "missed, with a mean error in a change of 0.70 eV, against a bar of 0.35 and 1.42 for predicting no change", "least_change_taken_as_resolved": "0.95 eV"}}}, "known_limit": "Our DFT code often warns that a k-mesh, which is shifted off Γ, lacks the crystal's symmetry. For 107 bulk crystals with that warning, the HSE06 gaps were within 0.1 eV of VASP's. Its effect on the slabs is untested.", "warnings": ["Nothing tests how far the two crystals would react in time, or whether this interface could be grown. Other faces, endings or oxygen contents can give very different values."], "caution": "Some of these results are doubtful; see the notes after them.", "substrate": {"formula": "AlAs", "space_group": "F-43m", "lattice_lengths_A": [5.667, 5.667, 5.667], "face": "(110)", "cells_in_the_ending": 1, "outer_planes_before_relaxing": "AlAs, AlAs at 2.0 Å", "on_the_relaxed_bare_face": "each element's outermost atom lies at a depth of 0.0 Å for As and 0.7 Å for Al", "hse06_gap_eV": 1.98, "r2scan_rvv10_gap_without_spin_orbit_coupling_eV": 1.76, "spin_orbit_coupling_included": true, "bare_ionisation_energy_eV": 5.74, "bare_electron_affinity_eV": 3.76}, "film": {"formula": "NaBiO3", "space_group": "R-3", "lattice_lengths_A": [5.579, 5.579, 15.631], "face": "(0001)", "cells_in_the_ending": 1, "outer_planes_before_relaxing": "Na, O₃ at 1.0 Å, Bi at 2.0 Å, Bi at 2.4 Å", "on_the_relaxed_bare_face": "each element's outermost atom lies at a depth of 0.0 Å for Na, 0.6 Å for O and 1.7 Å for Bi", "note": "The lattice lengths are the unstrained crystal's, and the bare levels the strained film's.", "hse06_gap_eV": 2.64, "r2scan_rvv10_gap_without_spin_orbit_coupling_eV": 1.68, "spin_orbit_coupling_included": true, "bare_ionisation_energy_eV": 7.25, "bare_electron_affinity_eV": 4.62}, "fit": "4 cells of NaBiO₃(0001) on 5 of AlAs(110), with [1-210] along [001], in 113.6 Å² and 250 atoms; the film is strained by +3.7% and +1.6% in the plane and −1.8% along its normal", "values": {"valence_offset_eV": -2.19, "conduction_offset_eV": -1.54, "work_of_separation_J_per_m2": 1.47, "shortest_distance_across_A": 1.71, "interface_dipole_eV": -0.69, "alignment": "staggered (type II), with the lower conduction edge in NaBiO₃ and the higher valence edge in AlAs"}, "standard_errors": {}, "definitions": {"valence_offset_eV": "The film's valence edge less the substrate's.", "conduction_offset_eV": "The film's conduction edge less the substrate's.", "work_of_separation_J_per_m2": "The energy to part the interface into two relaxed slabs, with the film still strained.", "shortest_distance_across_A": "The shortest distance between an atom of the substrate and one of the film.", "interface_dipole_eV": "How far joining raises the film's levels against the substrate's, from where a common vacuum level puts them."}, "search": ["the learned potential PET-MAD, with D3's dispersion, relaxed 32 placings, and has a work of separation of 1.55 J/m² for this one", "AlAs ends, before relaxing and in one cell of its face, in AlAs, AlAs at 2.0 Å", "NaBiO₃ ends, before relaxing and in one cell of its face, in Na, O₃ at 1.0 Å, Bi at 2.0 Å, Bi at 2.4 Å"], "other_endings": [], "bonding": "shortest distance across 1.71 Å (O–Al, the film's atom first); contacts within 1.17 times their covalent radii and 0.7 Å of both atoms' shortest: O–Al 3.5 per nm² at 1.71–1.74 Å, O–As 2.6 per nm² at 1.76–1.78 Å, Na–Al 0.9 per nm² at 2.93 Å, Na–As 1.8 per nm² at 3.08–3.11 Å", "structure": {"cell_A": [[0.0, 5.667, 0.0], [-20.037, 0.0, 0.0], [0.0, 0.0, 50.4]], "symbols": "Al As Al As Al As Al As Al As Al As Al As Al As Al As Al As Al As Al As Al As Al As Al As Al As Al As Al As Al As Al As Al As Al As Al As Al As Al As Al As Al As Al As Al As Al As Al As Al As Al As Al As Al As Al As Al As Al As Al As Al As Al As Al As Al As Al As Al As Na O O O Bi Bi O O O Na Na O O O Bi Bi O O O Na Na O O O Bi Bi O O O Na Na O O O Bi Bi O O O Na Na O O O Bi Bi O O O Na Na O O O Bi Bi O O O Na Na O O O Bi Bi O O O Na Na O O O Bi Bi O O O Na Na O O O Bi Bi O O O Na Na O O O Bi Bi O O O Na Na O O O Bi Bi O O O Na Na O O O Bi Bi O O O Na Na O O O Bi Bi O O O Na Na O O O Bi Bi O O O Na Na O O O Bi Bi O O O Na Na O O O Bi Bi O O O Na", "substrate_atoms": 90, "positions_from_the_learned_potential_A": [[-16.03, 5.24, 7.4], [-14.03, 4.08, 6.72], [-14.02, 2.85, 8.84], [-16.03, 1.43, 8.95], [-16.03, 5.65, 10.96], [-14.02, 4.22, 10.92], [-14.03, 2.83, 12.94], [-16.03, 1.42, 12.94], [-16.03, 0.0, 14.94], [-14.03, 4.25, 14.94], [-14.03, 2.83, 16.95], [-16.03, 1.42, 16.95], [-16.02, 5.66, 18.96], [-14.02, 4.26, 18.93], [-14.03, 2.8, 20.9], [-16.03, 1.41, 20.95], [-16.04, 0.08, 23.03], [-14.1, 4.27, 22.82], [-12.03, 5.24, 7.4], [-10.02, 4.08, 6.72], [-10.02, 2.85, 8.84], [-12.02, 1.43, 8.95], [-12.02, 5.65, 10.96], [-10.02, 4.22, 10.92], [-10.02, 2.83, 12.94], [-12.02, 1.42, 12.94], [-12.02, 0.0, 14.94], [-10.02, 4.25, 14.94], [-10.02, 2.83, 16.95], [-12.02, 1.42, 16.95], [-12.02, 0.03, 19.01], [-10.04, 4.24, 18.93], [-10.12, 2.84, 20.98], [-12.07, 1.35, 21.09], [-12.03, 5.56, 23.19], [-9.99, 4.24, 22.9], [-8.02, 5.24, 7.4], [-6.01, 4.08, 6.72], [-6.01, 2.85, 8.84], [-8.02, 1.43, 8.95], [-8.01, 5.65, 10.96], [-6.01, 4.22, 10.92], [-6.01, 2.83, 12.94], [-8.01, 1.42, 12.94], [-8.01, 0.0, 14.94], [-6.01, 4.25, 14.94], [-6.01, 2.83, 16.95], [-8.01, 1.42, 16.95], [-8.02, 5.65, 18.91], [-5.98, 4.25, 18.93], [-5.91, 2.84, 20.97], [-8.01, 1.57, 20.78], [-8.01, 5.26, 22.1], [-6.05, 4.21, 22.92], [-4.01, 5.24, 7.4], [-2.01, 4.08, 6.72], [-2.0, 2.85, 8.84], [-4.01, 1.43, 8.95], [-4.01, 5.65, 10.96], [-2.0, 4.22, 10.92], [-2.0, 2.83, 12.94], [-4.01, 1.42, 12.94], [-4.01, 0.0, 14.94], [-2.0, 4.25, 14.94], [-2.0, 2.83, 16.95], [-4.01, 1.42, 16.95], [-4.01, 0.04, 19.01], [-2.02, 4.26, 18.93], [-2.02, 2.81, 20.92], [-3.97, 1.34, 21.1], [-4.03, 5.55, 23.26], [-1.92, 4.29, 22.82], [-0.0, 5.24, 7.4], [-18.04, 4.08, 6.72], [-18.03, 2.85, 8.84], [-0.0, 1.43, 8.95], [-20.04, 5.65, 10.96], [-18.03, 4.22, 10.92], [-18.03, 2.83, 12.94], [0.0, 1.42, 12.94], [0.0, 0.0, 14.94], [-18.03, 4.25, 14.94], [-18.03, 2.83, 16.95], [-20.04, 1.42, 16.95], [-0.01, 5.66, 18.95], [-18.03, 4.26, 18.93], [-18.02, 2.79, 20.9], [-20.04, 1.44, 20.91], [-19.99, 0.12, 22.97], [-18.03, 4.32, 22.76], [-18.04, 5.49, 43.68], [-19.97, 4.48, 43.07], [-1.12, 1.58, 43.06], [-2.97, 4.84, 43.06], [-19.7, 2.68, 41.99], [-1.35, 5.52, 41.83], [-1.07, 3.71, 40.73], [-19.92, 0.97, 40.73], [-18.09, 3.37, 40.74], [-3.01, 2.7, 39.78], [-19.72, 2.68, 38.82], [-1.66, 1.68, 37.92], [-2.83, 4.37, 37.9], [-19.61, 4.86, 37.91], [-1.34, 5.52, 36.91], [-3.03, 2.69, 36.55], [-2.71, 0.86, 35.55], [-1.54, 3.83, 35.57], [-19.81, 0.51, 35.56], [-19.71, 2.69, 34.65], [-1.35, 5.51, 33.71], [-18.35, 1.68, 32.8], [-19.53, 4.37, 32.78], [-1.25, 2.03, 32.8], [-3.01, 2.68, 31.8], [-19.73, 2.69, 31.44], [-19.41, 0.86, 30.44], [-18.23, 3.83, 30.46], [-1.45, 3.34, 30.44], [-1.36, 5.5, 29.49], [-18.08, 5.53, 28.59], [-19.84, 4.6, 27.22], [-1.35, 1.63, 27.05], [-3.04, 4.72, 27.49], [-19.73, 2.66, 26.01], [-1.41, 5.42, 26.08], [-1.67, 3.3, 24.24], [-19.84, 0.69, 24.57], [-18.08, 3.52, 24.34], [-3.14, 2.49, 25.65], [-13.03, 2.66, 43.68], [-14.96, 1.64, 43.07], [-16.14, 4.42, 43.06], [-18.0, 2.0, 43.06], [-14.69, 5.52, 41.99], [-16.38, 2.68, 41.83], [-16.09, 0.88, 40.73], [-14.91, 3.81, 40.73], [-13.08, 0.53, 40.74], [-18.04, 5.53, 39.78], [-14.71, 5.51, 38.82], [-16.68, 4.51, 37.92], [-17.86, 1.54, 37.9], [-14.61, 2.03, 37.91], [-16.36, 2.68, 36.91], [-18.06, 5.52, 36.55], [-17.74, 3.7, 35.55], [-16.56, 1.0, 35.57], [-14.8, 3.34, 35.56], [-14.7, 5.53, 34.65], [-16.38, 2.68, 33.71], [-13.34, 4.51, 32.8], [-14.52, 1.54, 32.78], [-16.27, 4.86, 32.8], [-18.03, 5.52, 31.8], [-14.72, 5.52, 31.44], [-14.4, 3.7, 30.44], [-13.22, 1.0, 30.46], [-16.47, 0.51, 30.44], [-16.36, 2.8, 29.35], [-13.05, 2.65, 28.67], [-14.75, 1.72, 27.1], [-16.31, 4.43, 27.34], [-17.96, 1.81, 26.91], [-14.65, 5.39, 26.41], [-16.29, 2.66, 25.82], [-16.19, 0.63, 24.64], [-14.29, 3.21, 24.19], [-12.32, 0.42, 24.83], [-18.04, 5.45, 25.76], [-8.02, 5.49, 43.68], [-9.95, 4.48, 43.07], [-11.13, 1.58, 43.06], [-12.99, 4.84, 43.06], [-9.68, 2.68, 41.99], [-11.37, 5.52, 41.83], [-11.08, 3.71, 40.73], [-9.9, 0.97, 40.73], [-8.08, 3.37, 40.74], [-13.03, 2.7, 39.78], [-9.7, 2.68, 38.82], [-11.67, 1.68, 37.92], [-12.85, 4.37, 37.9], [-9.6, 4.86, 37.91], [-11.35, 5.52, 36.91], [-13.05, 2.69, 36.55], [-12.73, 0.86, 35.55], [-11.55, 3.83, 35.57], [-9.8, 0.51, 35.56], [-9.69, 2.69, 34.65], [-11.37, 5.51, 33.71], [-8.33, 1.68, 32.8], [-9.51, 4.37, 32.78], [-11.27, 2.03, 32.8], [-13.02, 2.68, 31.8], [-9.71, 2.69, 31.44], [-9.39, 0.86, 30.44], [-8.22, 3.83, 30.46], [-11.47, 3.34, 30.44], [-11.36, 5.52, 29.65], [-7.98, 5.43, 28.7], [-9.86, 4.39, 27.86], [-11.26, 1.5, 27.67], [-12.82, 4.74, 27.56], [-9.61, 2.55, 26.84], [-11.17, 5.37, 26.5], [-10.93, 3.56, 25.5], [-9.64, 0.81, 25.65], [-8.07, 3.18, 25.53], [-12.85, 2.45, 25.64], [-3.01, 2.66, 43.68], [-4.94, 1.64, 43.07], [-6.12, 4.42, 43.06], [-7.98, 2.0, 43.06], [-4.67, 5.52, 41.99], [-6.36, 2.68, 41.83], [-6.08, 0.88, 40.73], [-4.89, 3.81, 40.73], [-3.07, 0.53, 40.74], [-8.02, 5.53, 39.78], [-4.69, 5.51, 38.82], [-6.66, 4.51, 37.92], [-7.84, 1.54, 37.9], [-4.59, 2.03, 37.91], [-6.34, 2.68, 36.91], [-8.04, 5.52, 36.55], [-7.72, 3.7, 35.55], [-6.55, 1.0, 35.57], [-4.79, 3.34, 35.56], [-4.68, 5.53, 34.65], [-6.36, 2.68, 33.71], [-3.32, 4.51, 32.8], [-4.5, 1.54, 32.78], [-6.26, 4.86, 32.8], [-8.01, 5.52, 31.8], [-4.7, 5.52, 31.44], [-4.38, 3.7, 30.44], [-3.21, 1.0, 30.46], [-6.46, 0.51, 30.44], [-6.36, 2.71, 29.74], [-2.97, 2.65, 28.65], [-4.78, 1.61, 27.61], [-6.17, 4.28, 27.82], [-7.91, 1.94, 27.95], [-4.81, 5.39, 26.65], [-6.4, 2.56, 26.58], [-6.33, 0.73, 25.59], [-5.02, 3.66, 25.44], [-3.7, 0.45, 24.87], [-8.02, 5.25, 25.03]], "relaxed_positions_A": [[-16.03, 5.24, 7.4], [-14.03, 4.08, 6.72], [-14.02, 2.85, 8.84], [-16.03, 1.43, 8.95], [-16.03, 5.65, 10.96], [-14.02, 4.22, 10.92], [-14.03, 2.83, 12.94], [-16.03, 1.42, 12.94], [-16.03, 0.0, 14.94], [-14.03, 4.25, 14.94], [-14.03, 2.83, 16.95], [-16.03, 1.42, 16.95], [-16.02, 5.66, 18.95], [-14.01, 4.25, 18.94], [-14.04, 2.8, 20.91], [-16.04, 1.4, 20.96], [-16.06, 0.1, 23.04], [-14.1, 4.26, 22.86], [-12.03, 5.24, 7.4], [-10.02, 4.08, 6.72], [-10.02, 2.85, 8.84], [-12.02, 1.43, 8.95], [-12.02, 5.65, 10.96], [-10.02, 4.22, 10.92], [-10.02, 2.83, 12.94], [-12.02, 1.42, 12.94], [-12.02, 0.0, 14.94], [-10.02, 4.25, 14.94], [-10.02, 2.83, 16.95], [-12.02, 1.42, 16.95], [-12.03, 0.03, 19.0], [-10.04, 4.26, 18.93], [-10.12, 2.85, 20.95], [-12.06, 1.35, 21.09], [-12.05, 5.61, 23.2], [-10.01, 4.24, 22.91], [-8.02, 5.24, 7.4], [-6.01, 4.08, 6.72], [-6.01, 2.85, 8.84], [-8.02, 1.43, 8.95], [-8.01, 5.65, 10.96], [-6.01, 4.22, 10.92], [-6.01, 2.83, 12.94], [-8.01, 1.42, 12.94], [-8.01, 0.0, 14.94], [-6.01, 4.25, 14.94], [-6.01, 2.83, 16.95], [-8.01, 1.42, 16.95], [-8.01, 5.65, 18.9], [-5.98, 4.26, 18.94], [-5.91, 2.83, 20.95], [-8.02, 1.58, 20.77], [-8.05, 5.31, 22.11], [-6.03, 4.29, 22.86], [-4.01, 5.24, 7.4], [-2.01, 4.08, 6.72], [-2.0, 2.85, 8.84], [-4.01, 1.43, 8.95], [-4.01, 5.65, 10.96], [-2.0, 4.22, 10.92], [-2.0, 2.83, 12.94], [-4.01, 1.42, 12.94], [-4.01, 0.0, 14.94], [-2.0, 4.25, 14.94], [-2.0, 2.83, 16.95], [-4.01, 1.42, 16.95], [-4.0, 0.04, 19.01], [-2.02, 4.26, 18.93], [-2.0, 2.82, 20.91], [-3.97, 1.34, 21.12], [-3.98, 5.6, 23.27], [-1.9, 4.28, 22.87], [-0.0, 5.24, 7.4], [-18.04, 4.08, 6.72], [-18.03, 2.85, 8.84], [-0.0, 1.43, 8.95], [-20.04, 5.65, 10.96], [-18.03, 4.22, 10.92], [-18.03, 2.83, 12.94], [0.0, 1.42, 12.94], [0.0, 0.0, 14.94], [-18.03, 4.25, 14.94], [-18.03, 2.83, 16.95], [-20.04, 1.42, 16.95], [-0.01, 5.65, 18.95], [-18.03, 4.26, 18.93], [-18.03, 2.8, 20.88], [-20.04, 1.42, 20.93], [-19.98, 0.17, 23.01], [-18.05, 4.31, 22.79], [-18.03, 5.48, 43.69], [-19.96, 4.46, 43.08], [-1.1, 1.57, 43.07], [-2.96, 4.82, 43.07], [-19.69, 2.67, 42.0], [-1.34, 5.5, 41.84], [-1.06, 3.7, 40.74], [-19.91, 0.96, 40.74], [-18.08, 3.35, 40.75], [-3.0, 2.68, 39.79], [-19.71, 2.66, 38.83], [-1.65, 1.66, 37.93], [-2.82, 4.35, 37.91], [-19.6, 4.85, 37.92], [-1.33, 5.5, 36.92], [-3.02, 2.67, 36.56], [-2.7, 0.85, 35.56], [-1.53, 3.82, 35.58], [-19.8, 0.49, 35.56], [-19.7, 2.68, 34.66], [-1.34, 5.5, 33.72], [-18.34, 1.66, 32.81], [-19.52, 4.35, 32.79], [-1.24, 2.01, 32.81], [-3.0, 2.67, 31.81], [-19.72, 2.67, 31.45], [-19.4, 0.85, 30.45], [-18.22, 3.82, 30.47], [-1.44, 3.33, 30.45], [-1.33, 5.48, 29.43], [-18.06, 5.53, 28.59], [-19.87, 4.6, 27.28], [-1.36, 1.63, 27.12], [-3.06, 4.68, 27.46], [-19.73, 2.65, 26.1], [-1.41, 5.43, 26.09], [-1.62, 3.26, 24.28], [-19.8, 0.71, 24.62], [-18.1, 3.51, 24.38], [-3.16, 2.52, 25.68], [-13.02, 2.64, 43.69], [-14.95, 1.63, 43.08], [-16.13, 4.4, 43.07], [-17.99, 1.99, 43.07], [-14.68, 5.5, 42.0], [-16.37, 2.67, 41.84], [-16.08, 0.86, 40.74], [-14.9, 3.79, 40.74], [-13.07, 0.52, 40.75], [-18.03, 5.51, 39.79], [-14.7, 5.5, 38.83], [-16.67, 4.49, 37.93], [-17.85, 1.52, 37.91], [-14.6, 2.01, 37.92], [-16.35, 2.67, 36.92], [-18.05, 5.5, 36.56], [-17.73, 3.68, 35.56], [-16.55, 0.98, 35.58], [-14.79, 3.33, 35.56], [-14.69, 5.51, 34.66], [-16.37, 2.66, 33.72], [-13.33, 4.49, 32.81], [-14.51, 1.52, 32.79], [-16.26, 4.85, 32.81], [-18.02, 5.5, 31.81], [-14.71, 5.5, 31.45], [-14.39, 3.68, 30.45], [-13.21, 0.98, 30.47], [-16.46, 0.49, 30.45], [-16.36, 2.77, 29.3], [-13.06, 2.64, 28.67], [-14.77, 1.73, 27.15], [-16.31, 4.44, 27.32], [-17.95, 1.8, 26.99], [-14.63, 5.41, 26.41], [-16.3, 2.65, 25.85], [-16.18, 0.61, 24.67], [-14.33, 3.29, 24.31], [-12.33, 0.44, 24.84], [-18.03, 5.46, 25.79], [-8.01, 5.48, 43.69], [-9.94, 4.46, 43.08], [-11.12, 1.57, 43.07], [-12.98, 4.82, 43.07], [-9.67, 2.67, 42.0], [-11.36, 5.5, 41.84], [-11.07, 3.7, 40.74], [-9.89, 0.96, 40.74], [-8.07, 3.35, 40.75], [-13.02, 2.68, 39.79], [-9.69, 2.66, 38.83], [-11.66, 1.66, 37.93], [-12.84, 4.35, 37.91], [-9.59, 4.85, 37.92], [-11.34, 5.5, 36.92], [-13.04, 2.67, 36.56], [-12.72, 0.85, 35.56], [-11.54, 3.82, 35.58], [-9.79, 0.49, 35.56], [-9.68, 2.68, 34.66], [-11.36, 5.5, 33.72], [-8.32, 1.66, 32.81], [-9.5, 4.35, 32.79], [-11.26, 2.01, 32.81], [-13.01, 2.67, 31.81], [-9.7, 2.67, 31.45], [-9.38, 0.85, 30.45], [-8.21, 3.82, 30.47], [-11.46, 3.33, 30.45], [-11.35, 5.5, 29.62], [-7.98, 5.43, 28.69], [-9.85, 4.4, 27.86], [-11.26, 1.51, 27.68], [-12.81, 4.71, 27.55], [-9.61, 2.55, 26.84], [-11.17, 5.38, 26.5], [-10.9, 3.57, 25.48], [-9.64, 0.81, 25.65], [-8.07, 3.16, 25.53], [-12.83, 2.47, 25.69], [-3.0, 2.64, 43.69], [-4.93, 1.63, 43.08], [-6.11, 4.4, 43.07], [-7.97, 1.99, 43.07], [-4.66, 5.5, 42.0], [-6.35, 2.67, 41.84], [-6.07, 0.86, 40.74], [-4.88, 3.79, 40.74], [-3.06, 0.52, 40.75], [-8.01, 5.51, 39.79], [-4.68, 5.5, 38.83], [-6.65, 4.49, 37.93], [-7.83, 1.52, 37.91], [-4.58, 2.01, 37.92], [-6.33, 2.67, 36.92], [-8.03, 5.5, 36.56], [-7.71, 3.68, 35.56], [-6.54, 0.98, 35.58], [-4.78, 3.33, 35.56], [-4.67, 5.51, 34.66], [-6.35, 2.66, 33.72], [-3.31, 4.49, 32.81], [-4.49, 1.52, 32.79], [-6.25, 4.85, 32.81], [-8.0, 5.5, 31.81], [-4.69, 5.5, 31.45], [-4.37, 3.68, 30.45], [-3.2, 0.98, 30.47], [-6.45, 0.49, 30.45], [-6.34, 2.69, 29.71], [-2.96, 2.64, 28.65], [-4.78, 1.61, 27.61], [-6.18, 4.28, 27.81], [-7.91, 1.94, 27.96], [-4.81, 5.39, 26.64], [-6.4, 2.55, 26.58], [-6.34, 0.73, 25.6], [-5.07, 3.67, 25.4], [-3.7, 0.47, 24.9], [-8.03, 5.24, 25.04]], "largest_force_eV_per_A": 0.045}, "notes_on_the_results": {"warnings": ["The slab of NaBiO₃ carries a field, by which its levels are put 0.15 eV lower at the interface than in its middle. The values are less sure for that.", "The joined cell has next to no gap in r²SCAN, so the offsets depend on how the states there are filled.", "The joined cell has rearranged, moving an atom of Na in NaBiO₃ by 1.4 Å, and another search could end elsewhere."]}, "run_times": ["structure search with the learned potential PET-MAD and D3 (250 atoms): 917 s on 16 vCPUs (AMD EPYC).", "r²SCAN+rVV10 potentials and edges of a bulk crystal in our DFT code, 2 runs (2 to 10 atoms): 4 to 9 s each on 16 vCPUs (AMD EPYC).", "HSE06 band edges of a bulk crystal in our DFT code, 2 runs (2 to 10 atoms): 6 to 9 s each on 16 vCPUs (AMD EPYC).", "r²SCAN+rVV10 relaxation of a slab in our DFT code, 3 runs (90 to 250 atoms): 62 to 4,882 s each on 16 vCPUs (AMD EPYC, Intel Xeon).", "r²SCAN+rVV10 single point of a slab in our DFT code, 3 runs (90 to 250 atoms): 92 to 509 s each on 16 vCPUs (AMD EPYC)."]}